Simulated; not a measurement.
{"property": "nucleation of a metal on a surface: a small cluster, flat against heaped", "metal": "Au", "atoms": 4, "substrate": "Si(111), with one CH₃ on each top Si atom", "series": ["Au clusters on Si(111), with one CH₃ on each top Si atom, by the number of atoms", "Clusters of 4 atoms on Si(111), with one CH₃ on each top Si atom, by the metal", "Clusters of 4 Au atoms, by the substrate"], "slab": "The slab was cut from the bulk crystal, with 3 bilayers and an H-capped back. The lowest bilayer and its H are held. Its cell has 99 atoms. A cluster on top may be only metastable, and bindings can't be compared between metals here.", "method": "Plane-wave PAW DFT, with a dipole correction, a 2×2 k-mesh and 0.03 eV of Gaussian smearing, from which the energies are extrapolated to none. r²SCAN+rVV10 (cutoff 510 eV) chose the structures. PBEsol (510 eV) and rev-vdW-DF2 (510 eV) relaxed those again wherever they give a value, with no wider search. All are on r²SCAN+rVV10's lattice. HSE06+D3(BJ) (510 eV) gives single points on r²SCAN+rVV10's structures. In the DFT code each final energy had a search for lower electronic states with collinear spins, which doesn't try every magnetic order. There is no spin–orbit, zero-point or thermal term, and no vibrations were calculated. The free atom is in each method's lowest state, which needn't be the real atom's.", "search": "The learned potentials PET-MAD-S v1.6.0 and PET-OMat-S v1.0.0 (with D3) and a third one relaxed 522 random, grown and altered starts, some of them as deep as the lone adatom, and any that split or came within 4.3 Å of its periodic image was dropped. r²SCAN+rVV10 at 450 eV on a 1×1 k-mesh shifted off Γ began to relax 19 of their low structures, and went on with 13, of which 5 had the full settings. A potential also chose some of the relaxations' steps, but every structure here ends on DFT's own forces (at most 0.06 eV/Å, or 0.08 in the other relaxed methods). rev-vdW-DF2's values for the lone adatom are from another structure, which another search had chosen, and which is 0.17 eV lower in that method. The lone adatom was relaxed from a structure that another search had found.", "definitions": "A cluster is heaped if an atom sits on top of others, or stands over 1.2 Å above one and clearly further from the slab, so an upright one counts. Any other is called flat, and can be tilted, puckered or even three-dimensional. Either may be a saddle. One under which a bond of the slab has parted counts apart, as reacted. Reactions, alloying and defects weren't searched for. But for their difference, the energies are of the lower of flat and heaped, and a positive binding is a gain.", "known_errors": "This method missed our own marks against measurements. In r²SCAN+rVV10, dimers' binding on metals had a median error of 47% (0.09 eV; always guessing the measured median gives 34%), too strong in 6 of 14, with the right sign in 10 of 11 changes over 0.1 eV. Lone atoms' binding, nearly all on metals, had a median error of 26% (0.53 eV; always guessing the measured median gives 15%), too strong in 21 of 26, with the right sign in 48 of 62 changes over 0.1 eV. Whether the flat cluster of six is the lower gave the observed wetting in 50 of 59 pairs, and wrongly said 'wets' in 9 and 'does not wet' in 0, while guessing that metals alone are wetted gets 50. No nitride, silica or passivated face was among these. A search of twice the effort from another seed, on 25 random pairs of this sort, ended over 0.1 eV lower for 8 of 129 structures and as much higher for 1 (by at most 1.2 eV, or 11% of that one's binding against free atoms). It found 6 forms that the first hadn't, and missed 3. With a denser mesh (and a metal one layer thicker) or a wider sheet, the binding per atom of 12 clusters of four against free atoms moved by at most 0.09 eV (2%). Heaped less flat moved by at most 0.11 eV (10% of its mean size), but for one case whose new search missed the lowest heap, by 2.0 eV.", "doubts": ["Some of these results are doubtful; see the notes after them."], "energies_eV": {"heaped less flat, for the whole cluster (positive if flat is lower)": {"r²SCAN+rVV10": -0.47, "PBEsol": -0.67, "rev-vdW-DF2": -0.33, "HSE06+D3(BJ)": -0.42}, "binding per atom, against lone adatoms": {"r²SCAN+rVV10": 1.34, "PBEsol": 0.8, "rev-vdW-DF2": 1.37, "HSE06+D3(BJ)": 1.32}, "binding of the last atom, against a lone adatom": {"r²SCAN+rVV10": 2.34, "PBEsol": 1.83, "rev-vdW-DF2": 2.12}, "energy per atom over the bulk metal": {"r²SCAN+rVV10": 1.82, "PBEsol": 1.71, "rev-vdW-DF2": 1.57}, "binding per atom, against free atoms": {"r²SCAN+rVV10": 2.0, "PBEsol": 2.02, "rev-vdW-DF2": 1.8, "HSE06+D3(BJ)": 1.74}, "binding against two clusters, of 2 and 2 atoms": {"r²SCAN+rVV10": 1.37, "PBEsol": 1.3, "rev-vdW-DF2": 1.17, "HSE06+D3(BJ)": 1.18}}, "agreement_on_the_sign": {"heaped less flat, for the whole cluster (positive if flat is lower)": "all 4 methods agree", "binding per atom, against lone adatoms": "all 4 methods agree"}, "changes_of_form": ["Of the flat structures that r²SCAN+rVV10 followed, 6 became heaped. So the one that is given may be barely stable, or a saddle."], "reacted_over_the_lowest_intact_in_r²SCAN+rVV10_eV": -1.68, "structures_in_r²SCAN+rVV10": {"surface_cell_ang": [[11.53, 0.0], [-5.77, 9.99]], "flat": {"shape": "planar", "raised_atoms": 0, "distances_between_neighbours_ang": [2.5, 2.58, 2.65, 2.65], "each_atom's_nearest_in_the_slab_ang": ["H 2.73, H 2.85, H 2.90", "H 3.08, H 3.09, H 3.12, H 3.54, H 3.54, H 3.55", "H 3.01, H 3.03, H 3.14, C 3.43", "H 2.79"], "heights_over_the_clean_slab's_highest_atom_but_H_ang": [2.9, 3.07, 3.13, 3.1], "largest_move_of_a_slab_atom_but_H_ang": 0.06, "bader_charge_e": -0.15, "atoms'_Hirshfeld_moments_muB": [0.0, 0.0, -0.1, -0.1], "moment_of_the_cell_muB": -0.2, "work_function_eV": 4.77, "binding_within_the_cluster_lifted_off_and_frozen_eV": 6.74, "binding_of_that_frozen_cluster_to_the_slab_eV": 0.77, "distance_to_its_periodic_image_ang": 6.9, "atoms_from_its_middle_ang": ["Au -2.62 1.51 -0.15", "Au -0.46 0.26 0.02", "Au 0.90 -2.00 0.08", "Au 2.18 0.23 0.05"], "nearest_slab_atoms_ang": ["H -3.75 1.73 -2.63", "H 1.78 0.12 -2.71", "H -1.52 2.37 -2.63", "H -2.09 0.12 -2.64", "H 1.99 -1.63 -2.70", "H 0.37 -0.92 -2.70", "H 0.10 1.70 -2.65", "H -0.11 -3.19 -2.65"]}, "heaped": {"shape": "planar", "raised_atoms": 2, "distances_between_neighbours_ang": [2.5, 2.55, 2.62, 2.69], "each_atom's_nearest_in_the_slab_ang": ["H 3.15", "H 2.01, C 2.38", "H 2.38", "H 4.50"], "heights_over_the_clean_slab's_highest_atom_but_H_ang": [3.51, 2.14, 2.57, 4.59], "largest_move_of_a_slab_atom_but_H_ang": 0.09, "bader_charge_e": -0.16, "atoms'_Hirshfeld_moments_muB": [0.0, 0.0, 0.0, 0.0], "moment_of_the_cell_muB": 0.0, "highest_filled_and_lowest_empty_level_on_the_mesh_from_the_vacuum_eV": [-4.78, -3.63], "binding_within_the_cluster_lifted_off_and_frozen_eV": 6.67, "binding_of_that_frozen_cluster_to_the_slab_eV": 1.31, "distance_to_its_periodic_image_ang": 7.4, "atoms_from_its_middle_ang": ["Au -0.53 -0.26 0.31", "Au 1.46 0.91 -1.06", "Au -2.73 -0.96 -0.63", "Au 1.80 0.30 1.39"], "nearest_slab_atoms_ang": ["H 0.98 0.97 -3.01", "H -3.17 -1.80 -2.81", "C 1.68 1.81 -3.26", "H 2.72 1.66 -2.95", "H 1.29 2.78 -2.92", "H -2.75 0.92 -2.78", "H -4.51 -0.64 -2.83", "H 3.12 -0.66 -2.80", "H -0.67 -0.66 -2.81", "C -4.17 -1.60 -3.22", "H 0.76 -1.69 -2.83", "H -0.85 -2.40 -2.81", "H -1.18 1.68 -2.79", "H -4.85 -2.38 -2.85"]}, "reacted": {"shape": "three-dimensional", "distances_between_neighbours_ang": [2.86, 2.87, 2.89, 2.92, 2.97], "each_atom's_nearest_in_the_slab_ang": ["Si 2.49, Si 2.52, Si 2.55, H 2.61, Si 2.66", "Si 2.35, Si 2.37, Si 2.38", "Si 2.38, Si 2.42, Si 2.64", "Si 2.35, Si 2.41, Si 2.51"], "heights_over_the_clean_slab's_highest_atom_but_H_ang": [-1.09, -1.62, -2.72, -3.24], "slab_bonds_parted": {"Si–Si": 5}, "largest_move_of_a_slab_atom_but_H_ang": 2.7, "atoms'_Hirshfeld_moments_muB": [0.0, 0.0, 0.0, 0.0], "moment_of_the_cell_muB": 0.0, "highest_filled_and_lowest_empty_level_on_the_mesh_from_the_vacuum_eV": [-3.66, -3.03], "distance_to_its_periodic_image_ang": 7.2, "atoms_from_its_middle_ang": ["Au -0.44 -0.87 1.07", "Au 2.33 -0.39 0.55", "Au 0.30 1.39 -0.55", "Au -2.20 -0.13 -1.07"], "nearest_slab_atoms_ang": ["Si 1.47 0.09 2.68", "Si -3.66 0.99 0.38", "Si 2.21 -2.46 -0.59", "Si 0.40 0.87 -2.87", "Si 4.08 0.84 -0.51", "Si -3.38 0.84 -2.94", "Si 0.29 3.51 0.61", "Si -2.28 0.40 2.15", "Si -1.52 -2.50 -0.57", "Si -0.25 1.45 2.03", "H -0.45 -3.01 2.57", "H -2.62 -2.38 2.31", "Si 0.36 -3.63 0.25", "H 4.55 -0.62 2.57", "H 3.32 -2.55 2.44", "Si -1.49 -2.51 -2.92", "C 0.30 -3.69 2.16", "Si -3.44 -1.40 -3.67"]}}, "states_in_HSE06+D3(BJ)": {"flat": {"moment_of_the_cell_muB": 0.0, "highest_filled_and_lowest_empty_level_on_the_mesh_from_the_vacuum_eV": [-4.42, -4.27]}, "heaped": {"moment_of_the_cell_muB": 0.0, "highest_filled_and_lowest_empty_level_on_the_mesh_from_the_vacuum_eV": [-4.98, -3.32]}, "clean slab": {"band_edges_from_the_vacuum_on_a_3x3_mesh_through_Gamma_eV": [-4.23, -2.56]}, "D3's_part_of_heaped_less_flat_which_can_jump_with_coordination_eV": 0.02}, "lone_adatom": {"binding_against_the_free_atom_eV": {"r²SCAN+rVV10": 0.65, "PBEsol": 1.22, "rev-vdW-DF2": 0.43, "HSE06+D3(BJ)": 0.42}, "in_r²SCAN+rVV10": {"each_atom's_nearest_in_the_slab_ang": ["Si 2.42, Si 2.42, Si 2.42, Si 2.49, Si 2.50, Si 2.50"], "heights_over_the_clean_slab's_highest_atom_but_H_ang": [-2.79], "largest_move_of_a_slab_atom_but_H_ang": 0.2, "atoms'_Hirshfeld_moments_muB": [0.0], "moment_of_the_cell_muB": 0.4, "work_function_eV": 2.78}}, "free_atom's_unpaired_electrons": {"r²SCAN+rVV10": 1.0, "PBEsol": 1.0, "rev-vdW-DF2": 1.0, "HSE06+D3(BJ)": 1.0}, "bulk_metal_cohesive_energy_eV": {"r²SCAN+rVV10": 3.82, "PBEsol": 3.73, "rev-vdW-DF2": 3.37}, "clean_slab_in_r²SCAN+rVV10": {"band_edges_from_the_vacuum_on_a_3x3_mesh_through_Gamma_eV": [-3.96, -2.72]}, "other_runs": "Those of the lone adatom, the clean slab and the other references are in this pair's record of two atoms, and each smaller cluster's in its own.", "notes_on_the_results": {"doubts": ["The lone adatom lies 2.8 Å below the slab's highest atom but H, and so in the surface or a hollow of it.", "In r²SCAN+rVV10 the lone adatom has sunk into the surface, while 4 of the 4 atoms of the cluster that the energies use lie over 1.5 Å higher. So its bindings against lone adatoms include the cost of bringing those up, and don't say how atoms bind when they meet on top of the surface.", "The lone adatom is only metastable. A separate search found one that stretches or opens a bond of the surface, and is more strongly bound by 0.81 eV in PBEsol (40% of its binding), 1.14 eV in r²SCAN+rVV10 (64% of its binding) and 1.26 eV in rev-vdW-DF2 (75% of its binding).", "With 3 and 4 Au a reacted structure lies lower in r²SCAN+rVV10, so the intact ones that the energies use are only metastable."]}, "run_times": ["relaxations with a learned potential, and not DFT, 4 runs (103 atoms): 1 to 21 s each on one shared H100.", "search for a cluster's structures on the learned potential PET-MAD-S v1.6.0 (103 atoms): 695 s on 8 vCPUs (AMD EPYC).", "search for a cluster's structures on the learned potential PET-OMat-S v1.0.0 (103 atoms): 684 s on 8 vCPUs (AMD EPYC).", "r²SCAN+rVV10 points of a first look at a cluster (first steps chosen on PET-MAD-S v1.6.0, corrected to them), in the DFT code, 9 runs (103 atoms): 66 to 363 s each on 8 vCPUs (AMD EPYC, Intel Xeon).", "r²SCAN+rVV10 points of a first look at a cluster (first steps chosen on PET-OMat-S v1.0.0, corrected to them), in the DFT code, 6 runs (103 atoms): 111 to 457 s each on 8 vCPUs (AMD EPYC 9755, Intel Xeon).", "r²SCAN+rVV10 points of a first look at a cluster, in the DFT code, 2 runs (103 atoms): 75 to 98 s each on 8 vCPUs (AMD EPYC, Intel Xeon).", "r²SCAN+rVV10 points that relax a cluster (first steps chosen on PET-MAD-S v1.6.0, corrected to them), in the DFT code, 3 runs (103 atoms): 94 to 159 s each on 8 vCPUs (AMD EPYC, Intel Xeon).", "r²SCAN+rVV10 points that relax a cluster (first steps chosen on PET-OMat-S v1.0.0, corrected to them), in the DFT code, 6 runs (103 atoms): 79 to 186 s each on 8 vCPUs (AMD EPYC, AMD EPYC 9755, Intel Xeon).", "r²SCAN+rVV10 points that relax a cluster, with the search for lower states (first steps chosen on PET-OMat-S v1.0.0, corrected to them), in the DFT code, 2 runs (103 atoms): 139 to 373 s each on 16 vCPUs (AMD EPYC).", "r²SCAN+rVV10 points that relax a cluster, with the search for lower states, in the DFT code (103 atoms): 288 s on 16 vCPUs (Intel Xeon).", "r²SCAN+rVV10 points that relax a cluster, with the search for lower states (first steps chosen on PET-MAD-S v1.6.0, corrected to them), in the DFT code (103 atoms): 477 s on 16 vCPUs (AMD EPYC).", "search for a cluster's structures at the lone adatom's depth, on the learned potential PET-MAD-S v1.6.0 (103 atoms): 385 s on 16 vCPUs (AMD EPYC).", "search for a cluster's structures at the lone adatom's depth, on the learned potential PET-OMat-S v1.0.0 (103 atoms): 383 s on 16 vCPUs (AMD EPYC).", "r²SCAN+rVV10 points of a first look at a cluster (first steps chosen on PET-MAD-S v1.6.0, corrected to them), in the DFT code (103 atoms): 18 s on one H100.", "r²SCAN+rVV10 points of a first look at a cluster (first steps chosen on PET-OMat-S v1.0.0, corrected to them), in the DFT code (103 atoms): 23 s on one H100.", "r²SCAN+rVV10 points that relax a cluster (first steps chosen on PET-OMat-S v1.0.0, corrected to them), in the DFT code (103 atoms): 31 s on one H100.", "r²SCAN+rVV10 points that relax a cluster (first steps chosen on PET-MAD-S v1.6.0, corrected to them), in the DFT code (103 atoms): 33 s on one H100.", "r²SCAN+rVV10 points that relax a cluster, with the search for lower states (first steps chosen on PET-OMat-S v1.0.0, corrected to them), in the DFT code (103 atoms): 45 s on one H100.", "PBEsol points that relax a cluster, with the search for lower states (first steps chosen on PET-MAD-S v1.6.0, corrected to them), in the DFT code (103 atoms): 665 s on 16 vCPUs (Intel Xeon).", "rev-vdW-DF2 points that relax a cluster, with the search for lower states (first steps chosen on PET-MAD-S v1.6.0, corrected to them), in the DFT code (103 atoms): 660 s on 16 vCPUs (Intel Xeon 6975P-C).", "HSE06+D3(BJ) single point of a cluster on its slab, with the search for lower states, in the DFT code, 2 runs (103 atoms): 667 to 893 s each on 32 vCPUs (Intel Xeon).", "r²SCAN+rVV10 single points of a cluster lifted off its slab, with the search for lower states, in the DFT code, 2 runs (4 atoms): 94 to 172 s each on 8 vCPUs (AMD EPYC 9755, Intel Xeon).", "PBEsol points that relax a cluster, with the search for lower states (first steps chosen on PET-OMat-S v1.0.0, corrected to them), in the DFT code (103 atoms): 133 s on 16 vCPUs (AMD EPYC).", "rev-vdW-DF2 points that relax a cluster, with the search for lower states (first steps chosen on PET-OMat-S v1.0.0, corrected to them), in the DFT code (103 atoms): 265 s on 16 vCPUs (Intel Xeon)."]}